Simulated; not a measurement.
{"material": "amorphous Si₈₁La₁₃Al₆ oxynitride with 9% N", "family": "silicate, aluminate and oxynitride glasses", "design": {"Al": 6, "Mg": 0, "Sr": 0, "La": 13, "Y": 0, "Sc": 0, "Ta": 0, "Ti": 0, "nitrogen": 9}, "nominal_atomic_percent": {"Si": 28.69, "La": 4.61, "Al": 2.12, "O": 58.76, "N": 5.81}, "method": "One small cell of this glass, which a learned potential quenched from the melt. r²SCAN in the DFT code relaxed the atoms without spin, in a cell whose volume the potential had set, and HSE06 was run on the result. A gap lies between a cell's highest filled and lowest empty levels at Γ, so tail and defect states count. The formation energy is from the elements' crystals and O₂ and N₂ molecules, with no correction. The quench is many orders of magnitude faster than any real melt's, and the glass has no hydrogen or pores, so a deposited film may be denser or lighter. This composition may crystallise, unmix or lose nitrogen when it is really melted.", "check_against_measurements": "None of these values has been checked against measurements.", "atoms_in_the_cell": {"Al": 1, "La": 4, "N": 5, "O": 48, "Si": 24}, "shows_crystalline_order": false, "formation_energy_ev_per_atom": -2.822, "r2scan_gap_ev": 4.517, "hse06_gap_ev": 5.683, "relaxation": {"converged": true, "steps": 7, "energy_change_ev": -0.136, "largest_force_left_ev_per_angstrom": 0.06}, "structure_from_the_learned_potential": {"cubic_cell_side_angstrom": 10.608, "positions_angstrom": {"Al": [[7.803, 8.222, 7.571]], "La": [[4.579, 7.662, 0.808], [0.943, 2.515, 1.098], [6.482, 10.417, 2.916], [4.586, 1.419, 10.031]], "N": [[7.779, 5.163, 9.518], [0.714, 7.306, 2.55], [8.019, 3.293, 2.732], [3.084, 9.0, 2.325], [7.501, 7.98, 9.49]], "O": [[6.512, 1.694, 1.227], [4.3, 8.043, 9.247], [3.292, 6.209, 2.649], [1.139, 8.169, 6.798], [10.202, 0.394, 5.45], [0.059, 4.567, 9.974], [9.352, 6.708, 0.574], [7.788, 10.47, 4.621], [8.927, 3.832, 5.355], [8.86, 2.977, 0.154], [2.65, 4.017, 1.237], [0.481, 5.962, 7.866], [3.109, 1.656, 8.276], [2.607, 5.34, 9.218], [4.103, 1.931, 5.8], [2.607, 7.816, 4.69], [5.823, 2.834, 4.084], [5.192, 4.365, 2.08], [3.067, 3.965, 7.026], [5.811, 10.056, 8.715], [8.242, 10.491, 10.024], [9.053, 7.203, 7.012], [10.526, 2.423, 3.744], [1.601, 0.511, 3.615], [8.723, 7.129, 3.293], [6.947, 6.528, 1.213], [6.185, 8.071, 3.035], [5.076, 5.325, 8.366], [8.121, 1.659, 6.504], [10.144, 4.893, 3.198], [8.969, 0.879, 1.648], [6.129, 8.047, 7.095], [1.573, 2.022, 5.911], [8.45, 9.767, 7.118], [3.342, 3.538, 3.726], [6.985, 4.007, 7.15], [3.709, 9.064, 6.893], [1.096, 7.07, 10.38], [0.066, 6.495, 5.139], [5.994, 9.606, 0.611], [2.797, 0.943, 1.236], [6.774, 5.472, 3.695], [5.898, 3.085, 9.41], [9.3, 3.404, 8.072], [0.156, 0.915, 10.376], [10.174, 9.167, 0.828], [3.236, 6.505, 6.862], [4.164, 0.862, 3.421]], "Si": [[3.575, 4.554, 2.417], [2.376, 7.638, 3.094], [10.201, 6.486, 3.591], [8.625, 0.209, 5.941], [2.909, 2.347, 6.849], [6.452, 3.989, 3.105], [0.057, 7.612, 0.943], [9.356, 3.606, 3.812], [6.396, 4.393, 8.636], [2.856, 0.062, 2.61], [2.683, 7.923, 6.305], [1.048, 5.764, 9.363], [4.297, 2.304, 4.264], [8.01, 2.233, 1.359], [10.589, 6.994, 6.693], [0.694, 1.311, 4.741], [6.934, 9.524, 9.887], [9.593, 0.003, 0.335], [4.961, 8.738, 7.939], [8.332, 3.218, 6.754], [9.121, 4.06, 9.547], [3.529, 5.271, 7.858], [7.177, 6.831, 2.867], [7.899, 6.63, 10.438]]}}, "structure_relaxed_by_dft": {"cubic_cell_side_angstrom": 10.608, "positions_angstrom": {"Al": [[7.801, 8.209, 7.539]], "La": [[4.618, 7.644, 0.786], [0.958, 2.462, 1.187], [6.433, 10.37, 2.963], [4.646, 1.402, 9.991]], "N": [[7.785, 5.156, 9.523], [0.718, 7.296, 2.551], [8.007, 3.251, 2.742], [3.07, 9.004, 2.352], [7.511, 7.975, 9.467]], "O": [[6.511, 1.681, 1.215], [4.327, 8.068, 9.254], [3.287, 6.212, 2.653], [1.135, 8.166, 6.802], [10.192, 0.41, 5.452], [0.053, 4.574, 9.991], [9.362, 6.696, 0.572], [7.766, 10.521, 4.622], [8.931, 3.845, 5.377], [8.854, 2.969, 0.167], [2.616, 4.058, 1.211], [0.469, 5.956, 7.865], [3.137, 1.671, 8.268], [2.591, 5.323, 9.211], [4.086, 1.934, 5.783], [2.597, 7.792, 4.709], [5.801, 2.848, 4.074], [5.169, 4.36, 2.059], [3.1, 3.976, 7.018], [5.84, 10.057, 8.702], [8.246, 10.492, 10.028], [9.048, 7.183, 6.985], [10.513, 2.452, 3.758], [1.593, 0.571, 3.604], [8.722, 7.167, 3.292], [6.958, 6.543, 1.198], [6.169, 8.036, 3.044], [5.076, 5.328, 8.407], [8.106, 1.671, 6.529], [10.089, 4.906, 3.199], [8.996, 0.868, 1.652], [6.122, 8.037, 7.073], [1.557, 2.05, 5.93], [8.446, 9.765, 7.106], [3.307, 3.499, 3.668], [6.98, 4.047, 7.134], [3.711, 9.077, 6.895], [1.094, 7.067, 10.375], [0.068, 6.499, 5.132], [6.012, 9.579, 0.613], [2.813, 0.951, 1.259], [6.813, 5.445, 3.656], [5.944, 3.07, 9.372], [9.285, 3.397, 8.092], [0.183, 0.906, 10.388], [10.181, 9.154, 0.8], [3.252, 6.528, 6.902], [4.176, 0.847, 3.431]], "Si": [[3.549, 4.553, 2.395], [2.385, 7.631, 3.114], [10.19, 6.495, 3.595], [8.617, 0.229, 5.951], [2.916, 2.363, 6.847], [6.438, 3.971, 3.075], [0.058, 7.606, 0.934], [9.33, 3.612, 3.83], [6.405, 4.406, 8.626], [2.86, 0.068, 2.627], [2.683, 7.932, 6.331], [1.041, 5.764, 9.359], [4.281, 2.308, 4.249], [8.015, 2.197, 1.361], [10.586, 6.998, 6.695], [0.683, 1.339, 4.757], [6.946, 9.515, 9.883], [9.606, 0.004, 0.321], [4.973, 8.743, 7.932], [8.325, 3.227, 6.772], [9.129, 4.053, 9.567], [3.534, 5.276, 7.87], [7.185, 6.824, 2.857], [7.91, 6.637, 10.422]]}}, "run_times": ["a learned potential's quench at 7 K/ps in LAMMPS, 4 melts to a run, 4 runs (398 to 401 atoms): 4,586 to 4,746 s each on 4 vCPUs (AMD EPYC).", "a learned potential's quench of 6 small cells in LAMMPS (79 atoms): 172 s on 4 vCPUs (Intel Xeon).", "r²SCAN relaxation, 6 runs (79 to 82 atoms): 53 to 80 s each on 16 vCPUs (Intel Xeon).", "r²SCAN single point, 6 runs (79 to 82 atoms): 9 to 13 s each on 16 vCPUs (Intel Xeon).", "HSE06 single point, 6 runs (79 to 82 atoms): 17 to 41 s each on 16 vCPUs (Intel Xeon)."]}